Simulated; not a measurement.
{"material": "P4/nmm LaOCl(001) on Fm-3m BaS(100)", "family": "junctions of semiconductors and insulators", "design": {"substrate": "BaS", "film": "LaOCl", "fit": 1}, "method": "One abrupt interface between two stoichiometric slabs in vacuum, at 0 K, with the film strained to the substrate. Indices are on the axes of each space group's standard setting. Each crystal was relaxed beforehand in r²SCAN+rVV10 in VASP. The learned potential PET-MAD ranked its faces and endings, and with D3 chose the arrangement, and but for magnetic metals and some other magnets set the film's thinning and inner displacements and each slab's far face, which DFT holds as they are. r²SCAN+rVV10 in our DFT code (PAW, 480 eV, dipole correction) relaxed up to 6 Å on each side of the interface, and the same atoms of each slab alone, for up to three pairs of endings. The values are those of the pair with the highest work of separation less the cost of its two cuts, which is the potential's less what the bare slabs gain in DFT. Band edges are those of the unstrained bulk crystals in HSE06, plus any spin–orbit shift from r²SCAN in VASP, lined up by the atoms' potentials in each slab's middle, and followed to the interface along any field there.", "check_against_measurements": {"summary": "The valence offsets were compared with published measurements on 103 pairs, whatever face was measured, and the conduction offsets on 40, many of them derived from measured gaps. They were 0.91 and 0.93 eV off (root mean square). Half of the valence offsets were within 0.38 eV, but 19 missed by over 1 eV, and the worst by 3.9 eV. Sorted afterwards, those with a face that is said to be made neutral by a partly filled plane, or with a warning of a field, did no better than predicting no change, and those with a gap of over 6 eV were about 1.2 eV off. The work and the dipole are unchecked. About a fifth of the library was added after this comparison: most of its magnets, ordered alloys and semimetals, every crystal of over 24 atoms, and those with Pr, Nd or a noble gas.", "properties": {"valence offset": {"bar": "missed, with a mean error in a change of 0.92 eV, against a bar of 0.35 and 1.76 for predicting no change", "least_change_taken_as_resolved": "0.95 eV"}, "conduction offset": {"bar": "missed, with a mean error in a change of 0.70 eV, against a bar of 0.35 and 1.42 for predicting no change", "least_change_taken_as_resolved": "0.95 eV"}}}, "known_limit": "Our DFT code often warns that a k-mesh, which is shifted off Γ, lacks the crystal's symmetry. For 107 bulk crystals with that warning, the HSE06 gaps were within 0.1 eV of VASP's. Its effect on the slabs is untested.", "warnings": ["Nothing tests how far the two crystals would react in time, or whether this interface could be grown. Other faces, endings or oxygen contents can give very different values."], "substrate": {"formula": "BaS", "space_group": "Fm-3m", "lattice_lengths_A": [6.388, 6.388, 6.388], "face": "(100)", "cells_in_the_ending": 1, "outer_planes_before_relaxing": "BaS, BaS at 3.2 Å", "on_the_relaxed_bare_face": "each element's outermost atom lies at a depth of 0.0 Å for Ba and 0.0 Å for S", "hse06_gap_eV": 3.07, "r2scan_rvv10_gap_without_spin_orbit_coupling_eV": 2.5, "spin_orbit_coupling_included": true, "bare_ionisation_energy_eV": 4.93, "bare_electron_affinity_eV": 1.86}, "film": {"formula": "LaOCl", "space_group": "P4/nmm", "lattice_lengths_A": [4.099, 4.099, 6.889], "face": "(001)", "cells_in_the_ending": 1, "outer_planes_before_relaxing": "Cl, La at 1.3 Å, O₂ at 2.5 Å", "on_the_relaxed_bare_face": "each element's outermost atom lies at a depth of 0.0 Å for Cl, 1.4 Å for La and 2.7 Å for O", "note": "The lattice lengths are the unstrained crystal's, and the bare levels the strained film's.", "hse06_gap_eV": 5.6, "r2scan_rvv10_gap_without_spin_orbit_coupling_eV": 4.47, "spin_orbit_coupling_included": true, "bare_ionisation_energy_eV": 8.02, "bare_electron_affinity_eV": 2.42}, "fit": "5 cells of LaOCl(001) on 4 of BaS(100), with [2-10] along [011], in 81.6 Å² and 138 atoms; the film is strained by −1.4% and −1.4% in the plane and +1.8% along its normal", "values": {"valence_offset_eV": -2.95, "conduction_offset_eV": -0.41, "work_of_separation_J_per_m2": 0.25, "shortest_distance_across_A": 3.26, "interface_dipole_eV": 0.14, "alignment": "staggered (type II), with the lower conduction edge in LaOCl and the higher valence edge in BaS"}, "standard_errors": {}, "definitions": {"valence_offset_eV": "The film's valence edge less the substrate's.", "conduction_offset_eV": "The film's conduction edge less the substrate's.", "work_of_separation_J_per_m2": "The energy to part the interface into two relaxed slabs, with the film still strained.", "shortest_distance_across_A": "The shortest distance between an atom of the substrate and one of the film.", "interface_dipole_eV": "How far joining raises the film's levels against the substrate's, from where a common vacuum level puts them."}, "search": ["the learned potential PET-MAD, with D3's dispersion, relaxed 32 placings, and has a work of separation of 0.33 J/m² for this one", "BaS ends, before relaxing and in one cell of its face, in BaS, BaS at 3.2 Å", "LaOCl ends, before relaxing and in one cell of its face, in Cl, La at 1.3 Å, O₂ at 2.5 Å"], "other_endings": [], "bonding": "shortest distance across 3.26 Å (Cl–Ba, the film's atom first); contacts within 1.17 times their covalent radii and 0.7 Å of both atoms' shortest: Cl–Ba 3.7 per nm² at 3.26–3.70 Å, La–Ba 1.2 per nm² at 4.68 Å", "structure": {"cell_A": [[9.034, 0.0, 0.0], [0.0, 9.034, 0.0], [0.0, 0.0, 51.84]], "symbols": "Ba S Ba S Ba S Ba S Ba S Ba S Ba S Ba S Ba S Ba S Ba S Ba S Ba S Ba S Ba S Ba S Ba S Ba S Ba S Ba S Ba S Ba S Ba S Ba S Cl La O O La Cl Cl La O O La Cl Cl La O O La Cl Cl La O O La Cl Cl La O O La Cl Cl La O O La Cl Cl La O O La Cl Cl La O O La Cl Cl La O O La Cl Cl La O O La Cl Cl La O O La Cl Cl La O O La Cl Cl La O O La Cl Cl La O O La Cl Cl La O O La Cl", "substrate_atoms": 48, "positions_from_the_learned_potential_A": [[2.26, 2.26, 6.69], [0.0, 0.0, 6.7], [0.0, 0.0, 9.83], [2.26, 2.26, 9.82], [2.26, 2.26, 13.04], [0.0, 0.0, 13.04], [0.0, 0.0, 16.24], [2.26, 2.26, 16.24], [2.26, 2.25, 19.46], [0.0, 0.0, 19.45], [0.01, 0.01, 22.67], [2.24, 2.21, 22.55], [2.26, 6.78, 6.69], [0.0, 4.52, 6.7], [0.0, 4.52, 9.83], [2.26, 6.78, 9.82], [2.26, 6.78, 13.04], [-0.0, 4.52, 13.04], [-0.0, 4.52, 16.24], [2.26, 6.78, 16.24], [2.27, 6.78, 19.46], [9.03, 4.52, 19.46], [0.0, 4.52, 22.6], [2.32, 6.75, 22.55], [6.78, 2.26, 6.69], [4.52, 0.0, 6.7], [4.52, 0.0, 9.83], [6.78, 2.26, 9.82], [6.78, 2.26, 13.04], [4.52, -0.0, 13.04], [4.52, -0.0, 16.24], [6.78, 2.26, 16.24], [6.77, 2.26, 19.46], [4.52, 0.0, 19.39], [4.52, 0.0, 22.56], [6.72, 2.29, 22.56], [6.78, 6.78, 6.69], [4.52, 4.52, 6.7], [4.52, 4.52, 9.83], [6.78, 6.78, 9.82], [6.78, 6.78, 13.04], [4.52, 4.52, 13.04], [4.52, 4.52, 16.24], [6.78, 6.78, 16.24], [6.78, 6.78, 19.46], [4.52, 4.52, 19.45], [4.52, 4.52, 22.67], [6.81, 6.84, 22.55], [7.29, 8.11, 45.15], [0.97, 7.21, 43.71], [0.06, 9.02, 42.47], [8.2, 6.31, 42.48], [7.29, 8.12, 41.24], [0.96, 7.21, 39.87], [7.29, 8.12, 38.03], [0.97, 7.21, 36.69], [0.06, 9.02, 35.45], [8.19, 6.31, 35.45], [7.29, 8.12, 34.21], [0.96, 7.21, 32.86], [7.29, 8.12, 31.02], [0.97, 7.22, 29.7], [0.06, 9.02, 28.44], [8.18, 6.31, 28.45], [7.29, 8.11, 27.21], [0.84, 7.25, 25.78], [0.06, 4.5, 45.15], [2.77, 3.6, 43.71], [1.87, 5.41, 42.47], [0.97, 2.69, 42.48], [0.06, 4.5, 41.24], [2.77, 3.6, 39.87], [0.06, 4.5, 38.03], [2.77, 3.6, 36.69], [1.87, 5.41, 35.45], [0.97, 2.7, 35.45], [0.06, 4.5, 34.21], [2.77, 3.6, 32.86], [0.06, 4.5, 31.02], [2.79, 3.6, 29.7], [1.87, 5.42, 28.45], [0.98, 2.7, 28.45], [0.06, 4.5, 27.26], [2.82, 3.72, 25.77], [3.67, 6.31, 45.15], [6.39, 5.41, 43.71], [5.49, 7.21, 42.47], [4.58, 4.5, 42.48], [3.68, 6.31, 41.24], [6.39, 5.41, 39.87], [3.68, 6.31, 38.03], [6.39, 5.41, 36.69], [5.48, 7.21, 35.45], [4.58, 4.5, 35.45], [3.67, 6.31, 34.21], [6.39, 5.41, 32.86], [3.68, 6.31, 31.02], [6.38, 5.41, 29.7], [5.48, 7.21, 28.42], [4.58, 4.5, 28.44], [3.66, 6.31, 27.21], [6.35, 5.28, 25.77], [5.48, 2.69, 45.15], [8.19, 1.79, 43.71], [7.29, 3.6, 42.47], [6.39, 0.89, 42.48], [5.48, 2.7, 41.24], [8.19, 1.79, 39.87], [5.48, 2.7, 38.03], [8.19, 1.79, 36.69], [7.29, 3.6, 35.45], [6.39, 0.89, 35.45], [5.48, 2.7, 34.21], [8.19, 1.79, 32.86], [5.48, 2.7, 31.02], [8.19, 1.78, 29.7], [7.29, 3.59, 28.45], [6.39, 0.88, 28.42], [5.5, 2.7, 27.2], [8.31, 1.74, 25.76], [1.87, 0.89, 45.15], [4.58, 9.02, 43.71], [3.68, 1.79, 42.47], [2.77, 8.12, 42.48], [1.87, 0.89, 41.24], [4.58, 9.02, 39.87], [1.87, 0.89, 38.03], [4.58, 9.02, 36.69], [3.67, 1.79, 35.45], [2.77, 8.12, 35.45], [1.87, 0.89, 34.21], [4.58, 9.02, 32.86], [1.87, 0.89, 31.02], [4.58, 9.02, 29.68], [3.68, 1.8, 28.42], [2.77, 8.12, 28.42], [1.87, 0.9, 27.21], [4.58, 9.01, 25.78]], "relaxed_positions_A": [[2.26, 2.26, 6.69], [0.0, 0.0, 6.7], [0.0, 0.0, 9.83], [2.26, 2.26, 9.82], [2.26, 2.26, 13.04], [0.0, 0.0, 13.04], [0.0, 0.0, 16.24], [2.26, 2.26, 16.24], [2.26, 2.25, 19.44], [0.0, 0.0, 19.46], [0.01, 0.0, 22.63], [2.23, 2.21, 22.58], [2.26, 6.78, 6.69], [0.0, 4.52, 6.7], [0.0, 4.52, 9.83], [2.26, 6.78, 9.82], [2.26, 6.78, 13.04], [0.0, 4.52, 13.04], [0.0, 4.52, 16.24], [2.26, 6.78, 16.24], [2.27, 6.78, 19.44], [9.03, 4.52, 19.46], [0.0, 4.52, 22.56], [2.32, 6.75, 22.57], [6.78, 2.26, 6.69], [4.52, 0.0, 6.7], [4.52, 0.0, 9.83], [6.78, 2.26, 9.82], [6.78, 2.26, 13.04], [4.52, 0.0, 13.04], [4.52, 0.0, 16.24], [6.78, 2.26, 16.24], [6.77, 2.26, 19.44], [4.52, 0.0, 19.41], [4.52, 0.0, 22.53], [6.73, 2.29, 22.59], [6.78, 6.78, 6.69], [4.52, 4.52, 6.7], [4.52, 4.52, 9.83], [6.78, 6.78, 9.82], [6.78, 6.78, 13.04], [4.52, 4.52, 13.04], [4.52, 4.52, 16.24], [6.78, 6.78, 16.24], [6.78, 6.78, 19.44], [4.52, 4.52, 19.46], [4.52, 4.52, 22.63], [6.81, 6.83, 22.58], [7.29, 8.11, 45.16], [0.97, 7.21, 43.73], [0.06, 9.02, 42.49], [8.19, 6.31, 42.49], [7.29, 8.12, 41.25], [0.96, 7.21, 39.89], [7.29, 8.12, 38.05], [0.97, 7.21, 36.7], [0.06, 9.02, 35.46], [8.19, 6.31, 35.46], [7.29, 8.12, 34.22], [0.96, 7.21, 32.87], [7.29, 8.12, 31.03], [0.97, 7.22, 29.68], [0.06, 9.02, 28.45], [8.18, 6.3, 28.45], [7.29, 8.11, 27.19], [0.85, 7.24, 25.81], [0.06, 4.5, 45.16], [2.77, 3.6, 43.73], [1.87, 5.41, 42.49], [0.97, 2.69, 42.49], [0.06, 4.5, 41.25], [2.77, 3.6, 39.89], [0.06, 4.5, 38.05], [2.77, 3.6, 36.7], [1.87, 5.41, 35.46], [0.97, 2.7, 35.46], [0.06, 4.5, 34.22], [2.77, 3.6, 32.87], [0.06, 4.5, 31.03], [2.78, 3.6, 29.68], [1.87, 5.42, 28.45], [0.98, 2.7, 28.45], [0.06, 4.5, 27.24], [2.82, 3.72, 25.81], [3.67, 6.31, 45.16], [6.39, 5.41, 43.73], [5.48, 7.21, 42.49], [4.58, 4.5, 42.49], [3.68, 6.31, 41.25], [6.38, 5.4, 39.89], [3.68, 6.31, 38.05], [6.39, 5.41, 36.7], [5.48, 7.21, 35.46], [4.58, 4.5, 35.46], [3.67, 6.31, 34.22], [6.38, 5.4, 32.87], [3.68, 6.31, 31.03], [6.38, 5.41, 29.69], [5.48, 7.21, 28.43], [4.58, 4.5, 28.45], [3.67, 6.3, 27.19], [6.36, 5.29, 25.81], [5.48, 2.69, 45.16], [8.19, 1.79, 43.73], [7.29, 3.6, 42.49], [6.39, 0.89, 42.49], [5.48, 2.7, 41.25], [8.19, 1.79, 39.89], [5.48, 2.7, 38.05], [8.19, 1.79, 36.7], [7.29, 3.6, 35.46], [6.39, 0.89, 35.46], [5.48, 2.7, 34.22], [8.19, 1.79, 32.87], [5.48, 2.7, 31.03], [8.19, 1.78, 29.68], [7.29, 3.59, 28.45], [6.39, 0.88, 28.43], [5.49, 2.7, 27.19], [8.31, 1.75, 25.8], [1.87, 0.89, 45.16], [4.58, 9.02, 43.73], [3.68, 1.79, 42.49], [2.77, 8.12, 42.49], [1.87, 0.89, 41.25], [4.58, 9.02, 39.89], [1.87, 0.89, 38.05], [4.58, 9.02, 36.7], [3.67, 1.79, 35.46], [2.77, 8.12, 35.46], [1.87, 0.89, 34.22], [4.58, 9.02, 32.87], [1.87, 0.89, 31.03], [4.58, 9.02, 29.66], [3.68, 1.8, 28.42], [2.77, 8.12, 28.43], [1.86, 0.9, 27.19], [4.57, 9.02, 25.8]], "largest_force_eV_per_A": 0.02}, "run_times": ["structure search with the learned potential PET-MAD and D3 (138 atoms): 121 s on 16 vCPUs (AMD EPYC).", "r²SCAN+rVV10 potentials and edges of a bulk crystal in our DFT code, 2 runs (2 to 6 atoms): 5 to 6 s each on 16 vCPUs (AMD EPYC).", "HSE06 band edges of a bulk crystal in our DFT code, 2 runs (2 to 6 atoms): 8 s each on 16 vCPUs (AMD EPYC).", "r²SCAN+rVV10 relaxation of a slab in our DFT code, 3 runs (48 to 138 atoms): 26 to 315 s each on 16 vCPUs (Intel Xeon).", "r²SCAN+rVV10 single point of a slab in our DFT code, 3 runs (48 to 138 atoms): 72 to 313 s each on 16 vCPUs (Intel Xeon)."]}